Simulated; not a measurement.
{"reaction": "Cu(acac) + N2O → CuO(acac) + N2", "what": "Oxidation in the gas: N2O gives its O to the metal.", "abbreviations": {"acac": "acetylacetonate, C5H7O2"}, "about": "One reaction of two uncharged molecules in the gas. The first is a precursor for atomic layer or chemical vapour deposition, a fragment of one or the product of its earlier exchanges, and the other a co-reactant, etchant, by-product or radical that it may meet. Such reactions run where doses overlap, and are only analogues of those on a surface. The reaction was listed by rule, so the same pair may react faster in another way, and its molecules may never have been made. Each is taken as a monomer, though some, such as BH3 and many of Al's, dimerise. Formulas show which atoms are joined, and no multiple bonds.", "method": {"program": "PySCF 2.15.1, in Gaussian basis sets with density fitting. Elements beyond Kr have scalar-relativistic core potentials, and lighter ones no relativity.", "search": "The learned potential OrbMol-v2 searched each molecule's shapes, conformers and spins. It sought the path from random guesses with the bonds half made, and by drawing the free molecules together, and followed each saddle down on both sides. Isomers of one complex are taken to interconvert freely.", "structures": "The lowest few forms of each molecule and the lowest path's saddles were relaxed in ωB97X-D3(BJ), in def2-TZVP with def2-SVP on C and H. So were that path's intermediates, and the reactants' complex and the deepest one where the potential binds them by over 34 kJ/mol, in one whole spin. That functional also gave the harmonic vibrations (by finite differences), the dipoles, the Mayer bond orders and the Hirshfeld charges, whose free atoms are spherical, spin-restricted Hartree–Fock ones.", "energies": "Single points on those structures in def2-TZVPD, with no counterpoise correction. ωB97M-V is the main method, and each molecule has the spin that is lowest in it. Open shells are unrestricted, and so is a singlet saddle, pair's complex or molecule with a partly filled d shell, where ωB97X-D3(BJ) finds that lower. Those states were tested for stability only in that functional, from which the others start. The d⁰ molecules of Cr, Ru and Os were tested too, unless a doubt says otherwise, but are taken as open shells only where all four functionals prefer that by 8 kJ/mol or more, since exact exchange favours it. Other singlet molecules are restricted and untested. r²SCAN has no exact exchange, and usually puts barriers too low. Spin–orbit coupling is left out, but for the levels of free O, OH and halogen atoms, which are from separate first-order PBE0 runs in our DFT code.", "thermal_terms": "Ideal gases at 1 bar, of rigid rotors with unscaled harmonic vibrations, each in one conformer. The entropy of modes under about 100 cm⁻¹ is damped by Grimme's formula. All the methods share these terms.", "rates": "Transition-state theory from the free reactants over each saddle, with Eckart's tunnelling. That is in series with their meeting, as hard spheres 5 Å across, and with the products' parting, by detailed balance with such a meeting (or for a single product, with its falling apart at kT/h). They're forward rates, in the limit of high pressure, with any complex in a steady state. An error of 10 kJ/mol changes one eightfold at 300 °C. The shared entropies' error can be tenfold too, and isn't in the spread."}, "known_errors": ["Against measurements on small molecules, ωB97M-V missed three of our five marks. Its reaction enthalpies are off by 7 kJ/mol on average (8%) in 27 cases with no transition metal, which passed, and by 20 (24%) in 14 with one, which missed. Its 16 rates of abstraction are off threefold on average, which passed. Its 12 other rates are off twentyfold, and their changes between like cases by 106%, which missed. The worst are its only two of transition metals: Ti(NMe2)4 with NH3 is ten million times too slow, for no known reason, and Fe(CO)4 with H2, which changes spin, 20,000 times too fast. Its 20 activation energies are off by 7 kJ/mol (42%), which missed. In that order CCSD(T), which lacks that Ti case, is off by 6%, 16%, elevenfold, eightfold and 21%. Four more cases have no calculated rate. Nearly all the rates are of silanes and germanes, and none is of Mo, W, Ru, Rh or Ir, nor of an exchange between centres, a silylation, an addition to an oxo or a transfer of O.", "In 47 random cases with a rate, most of them small, a separate search from other random starts gave one over ten times higher in 1 (2%), by 300,000 times, and over ten times lower in 2.", "DFT refines only the potential's lowest saddle for a stage, unless that fails. "], "molecules": {"Cu(acac)": {"spin": "singlet", "charges_e": ["Cu +0.41"], "dipole_D": 0.51, "symmetry_number": 2}, "N2O": {"spin": "singlet", "reacting_bonds": ["N–O 1.18 Å, order 1.74"], "charges_e": ["N +0.22"], "dipole_D": 0.16, "symmetry_number": 1}, "CuO(acac)": {"spin": "triplet", "other_spins_over_it_kJ_mol": {"singlet, as one determinant that mixes spins (⟨S²⟩ is 1.00 in ωB97M-V), so the pure spin's gap can be twice this": {"ωB97M-V": 20.7, "PW6B95-D3(BJ)": 21.2, "PBE0-D3(BJ)": 19.9, "r²SCAN-D4": 27.0}}, "reacting_bonds": ["Cu–O 1.76 Å, order 1.13"], "charges_e": ["Cu +0.61"], "dipole_D": 5.07, "symmetry_number": 2}, "N2": {"spin": "singlet", "dipole_D": 0.0, "symmetry_number": 2}}, "reaction_enthalpy_at_298_K_kJ_mol": {"ωB97M-V": -59.0, "PW6B95-D3(BJ)": -45.6, "PBE0-D3(BJ)": -38.4, "r²SCAN-D4": -79.2, "range": "40.8 kJ/mol, 73% of their mean size", "signs": "agree"}, "of_which_zero_point_kJ_mol": -9.1, "reaction_entropy_at_298_K_J_mol_K": 11.4, "ωB97M-V_reaction_free_energy_at_1_bar_kJ_mol": {"100 °C": -62.9, "200 °C": -63.7, "300 °C": -64.7, "400 °C": -65.6}, "paths": [{"whole_spin": "singlet", "tries": 552, "path": "The lowest found, which DFT didn't confirm whole, so it has no rate. A lower one may exist.", "stages": [{"no_saddle_in_DFT": "The potential has one between the reactants' complex and the products' complex. DFT converged one from it, but its descents didn't reach those minima.", "electronic_energy_of_the_potentials_saddle_over_the_free_reactants_kJ_mol": {"ωB97M-V": 124.0, "PW6B95-D3(BJ)": 122.0, "PBE0-D3(BJ)": 119.2, "r²SCAN-D4": 75.1, "range": "48.9 kJ/mol, 44% of their mean size", "signs": "agree"}}], "lowest_complexes_found": [{"what": "the reactants' complex", "enthalpy_over_the_free_reactants_at_298_K_kJ_mol": {"ωB97M-V": -54.2, "PW6B95-D3(BJ)": -61.9, "PBE0-D3(BJ)": -70.0, "r²SCAN-D4": -96.5, "range": "42.3 kJ/mol, 60% of their mean size", "signs": "agree"}, "entropy_at_298_K_J_mol_K": -135.3, "parting": ["N–O 1.18 Å, order 1.85"], "forming": ["Cu–O 4.18 Å, order 0.03"], "other_bonds_between_the_two": ["Cu–N 1.89 Å, order 0.40", "Cu–N 3.01 Å, order 0.12"], "charge_on_the_first_reactants_atoms_e": -0.05}]}, {"whole_spin": "triplet", "tries": 792, "path": "The lowest found. A lower one may exist.", "stages": [{"saddle_between": "the reactants' complex and an intermediate with both the old and the new bonds, by descents on the potential, whose saddle is like this one", "imaginary_mode_cm-1": "58i", "enthalpy_over_the_free_reactants_at_298_K_kJ_mol": {"ωB97M-V": 129.7, "PW6B95-D3(BJ)": 118.4, "PBE0-D3(BJ)": 101.3, "r²SCAN-D4": 64.9, "range": "64.8 kJ/mol, 63% of their mean size", "signs": "agree"}, "of_which_zero_point_kJ_mol": 0.3, "entropy_at_298_K_J_mol_K": -140.4, "parting": ["N–O 1.24 Å, order 1.50"], "forming": ["Cu–O 2.83 Å, order 0.11"], "other_bonds_between_the_two": ["Cu–N 1.92 Å, order 0.77"], "charge_on_the_first_reactants_atoms_e": 0.47, "spin_on_them": 1.01, "structure_Å": "Cu 0.00 0.00 0.00; C -2.40 2.72 -2.08; H -2.21 2.34 -3.10; H -1.77 3.60 -1.94; H -3.46 2.99 -1.99; C -1.99 1.66 -1.09; O -0.77 1.29 -1.17; C -2.93 1.16 -0.16; H -3.95 1.57 -0.21; C -2.66 0.19 0.80; C -3.74 -0.28 1.74; H -3.41 -0.10 2.77; H -3.87 -1.37 1.62; H -4.70 0.23 1.56; O -1.52 -0.38 0.97; N 1.81 -0.16 -0.64; N 2.53 0.04 0.30; O 2.38 0.20 1.52"}, {"saddle_between": "an intermediate with both the old and the new bonds and the products' complex, by descents on the potential, whose saddle is like this one", "imaginary_mode_cm-1": "620i", "enthalpy_over_the_free_reactants_at_298_K_kJ_mol": {"ωB97M-V": 76.7, "PW6B95-D3(BJ)": 82.8, "PBE0-D3(BJ)": 77.4, "r²SCAN-D4": 39.4, "range": "43.4 kJ/mol, 63% of their mean size", "signs": "agree"}, "of_which_zero_point_kJ_mol": -7.5, "entropy_at_298_K_J_mol_K": -128.2, "parting": ["N–O 1.55 Å, order 0.74"], "forming": ["Cu–O 1.85 Å, order 0.82"], "other_bonds_between_the_two": ["Cu–N 2.53 Å, order 0.13"], "charge_on_the_first_reactants_atoms_e": 0.42, "spin_on_them": 0.92, "structure_Å": "Cu 0.00 0.00 0.00; C -3.49 0.82 2.15; H -3.11 0.58 3.15; H -3.47 1.92 2.05; H -4.52 0.46 2.05; C -2.57 0.22 1.11; O -1.36 0.61 1.19; C -3.08 -0.69 0.17; H -4.14 -0.93 0.22; C -2.32 -1.31 -0.83; C -2.97 -2.27 -1.79; H -4.04 -2.40 -1.59; H -2.46 -3.25 -1.71; H -2.82 -1.91 -2.82; O -1.07 -1.13 -1.02; N 2.27 -0.28 -1.08; N 2.54 0.47 -0.26; O 1.42 0.96 0.69"}]}], "rates": {"whole_spin": "triplet", "caution": "The singlet path has no rate, and may lie lower, so the real rate may be far higher than the one given.", "°C": [100, 200, 300, 400], "log10_rate_constant_cm3_per_molecule_and_s": {"ωB97M-V": [-32.0, -28.0, -25.4, -23.6], "PW6B95-D3(BJ)": [-30.4, -26.8, -24.4, -22.7], "PBE0-D3(BJ)": [-28.0, -24.9, -22.8, -21.4], "r²SCAN-D4": [-22.9, -20.9, -19.5, -18.6], "range": [9.1, 7.1, 5.9, 5.0]}, "ωB97M-V_log10_chance_per_collision": [-22.5, -18.6, -16.1, -14.3], "ωB97M-V_limited_at_300_°C_by": "a saddle", "ωB97M-V_tunnelling_factor_at_the_highest_saddle": [1.0, 1.0, 1.0, 1.0]}, "doubts": ["The singlet path has no rate, and may lie lower, so the real rate may be far higher than the one given.", "N2O's saddles are easily missed. In 49 such reactions of carbonyls, half as many tries again raised three rates (6%) by two to six powers of ten, so a far faster path may exist.", "Some of these results are doubtful; see the notes after them."], "notes_on_the_results": {"doubts": ["The rate is the triplet path's, which the reactants in their lowest spins can reach only by a change of spin. That crossing wasn't calculated, and can make it far slower."]}, "run_times": ["search over shapes, conformers and spins, with the learned potential OrbMol-v2, 4 runs (2 to 16 atoms): 12 to 58 s each on 4 vCPUs (AMD EPYC, Intel Xeon).", "ωB97X-D3(BJ) relaxations and vibrations, and single points in four functionals, in PySCF, 2 runs (15 to 16 atoms): 733 to 4,023 s each on 8 vCPUs (AMD EPYC).", "ωB97X-D3(BJ) relaxations and vibrations, and single points in four functionals, in PySCF, 2 runs (2 to 3 atoms): 9 to 39 s each on 4 vCPUs (AMD EPYC).", "search for a reaction's path, with the learned potential OrbMol-v2, 6 runs (18 atoms): 738 to 1,149 s each on 16 vCPUs (AMD EPYC).", "ωB97X-D3(BJ) saddle search and vibrations, and single points in four functionals, in PySCF, 3 runs (18 atoms): 2,183 to 26,210 s each on 16 vCPUs (AMD EPYC, Intel Xeon).", "ωB97X-D3(BJ) relaxation of a complex, its vibrations, and single points in four functionals, in PySCF (18 atoms): 1,375 s on 16 vCPUs (AMD EPYC)."]}